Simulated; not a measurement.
{"material": "P6₃/mmc MoSe₂(0001) on P-4m2 Si₃Ge(110) [diamond structure (100)]", "family": "junctions of semiconductors and insulators", "design": {"substrate": "Si3Ge", "film": "MoSe2", "fit": 1}, "method": "One abrupt interface between two stoichiometric slabs in vacuum, at 0 K, with the film strained to the substrate. Indices are on the axes of each space group's standard setting. Each crystal was relaxed beforehand in r²SCAN+rVV10 in VASP. The learned potential PET-MAD ranked its faces and endings, and with D3 chose the arrangement, and but for magnetic metals and some other magnets set the film's thinning and inner displacements and each slab's far face, which DFT holds as they are. r²SCAN+rVV10 in our DFT code (PAW, 480 eV, dipole correction) relaxed up to 6 Å on each side of the interface, and the same atoms of each slab alone, for up to three pairs of endings. The values are those of the pair with the highest work of separation less the cost of its two cuts, which is the potential's less what the bare slabs gain in DFT. Band edges are those of the unstrained bulk crystals in HSE06, plus any spin–orbit shift from r²SCAN in VASP, lined up by the atoms' potentials in each slab's middle, and followed to the interface along any field there.", "check_against_measurements": {"summary": "The valence offsets were compared with published measurements on 103 pairs, whatever face was measured, and the conduction offsets on 40, many of them derived from measured gaps. They were 0.91 and 0.93 eV off (root mean square). Half of the valence offsets were within 0.38 eV, but 19 missed by over 1 eV, and the worst by 3.9 eV. Sorted afterwards, those with a face that is said to be made neutral by a partly filled plane, or with a warning of a field, did no better than predicting no change, and those with a gap of over 6 eV were about 1.2 eV off. The work and the dipole are unchecked. About a fifth of the library was added after this comparison: most of its magnets, ordered alloys and semimetals, every crystal of over 24 atoms, and those with Pr, Nd or a noble gas.", "properties": {"valence offset": {"bar": "missed, with a mean error in a change of 0.92 eV, against a bar of 0.35 and 1.76 for predicting no change", "least_change_taken_as_resolved": "0.95 eV"}, "conduction offset": {"bar": "missed, with a mean error in a change of 0.70 eV, against a bar of 0.35 and 1.42 for predicting no change", "least_change_taken_as_resolved": "0.95 eV"}}}, "warnings": ["Under this face, Si₃Ge's ordered cell has planes with unlike shares of Si and Ge, where a random alloy's are alike. So its bare levels and the values belong to this ordering and ending, and needn't be the alloy's.", "Si₃Ge is a small ordered cell, which stands for a crystal whose mixed atoms are usually disordered. Its gap and band edges may differ from a random one's by a few tenths of an eV.", "Nothing tests how far the two crystals would react in time, or whether this interface could be grown. Other faces, endings or oxygen contents can give very different values."], "caution": "Some of these results are doubtful; see the notes after them.", "substrate": {"formula": "Si3Ge", "space_group": "P-4m2", "lattice_lengths_A": [3.868, 3.868, 5.496], "face": "(110)", "cells_in_the_ending": 1, "outer_planes_before_relaxing": "Si, SiGe at 1.4 Å, Si₂ at 2.7 Å (the cut goes through a plane of Si₂, and leaves it partly filled, with Si)", "on_the_relaxed_bare_face": "each element's outermost atom lies at a depth of 0.0 Å for Si and 1.4 Å for Ge", "hse06_gap_eV": 0.82, "r2scan_rvv10_gap_without_spin_orbit_coupling_eV": 0.47, "spin_orbit_coupling_included": true, "bare_ionisation_energy_eV": 5.04, "bare_electron_affinity_eV": 4.21}, "film": {"formula": "MoSe2", "space_group": "P6_3/mmc", "lattice_lengths_A": [3.31, 3.31, 13.126], "face": "(0001)", "cells_in_the_ending": 1, "outer_planes_before_relaxing": "Se, Mo at 1.7 Å", "on_the_relaxed_bare_face": "each element's outermost atom lies at a depth of 0.0 Å for Se and 1.7 Å for Mo", "note": "The lattice lengths are the unstrained crystal's, and the bare levels the strained film's.", "hse06_gap_eV": 1.4, "r2scan_rvv10_gap_without_spin_orbit_coupling_eV": 1.0, "spin_orbit_coupling_included": true, "bare_ionisation_energy_eV": 5.28, "bare_electron_affinity_eV": 3.88}, "fit": "10 cells of MoSe₂(0001) on 3 of Si₃Ge(110), with [1-100] along [001], in 90.2 Å² and 240 atoms; the film is strained by −0.8% and −4.1% in the plane and +1.6% along its normal", "values": {"valence_offset_eV": -0.33, "conduction_offset_eV": 0.24, "work_of_separation_J_per_m2": 0.27, "shortest_distance_across_A": 2.54, "interface_dipole_eV": -0.09, "alignment": "straddling (type I), with the lower conduction edge in Si₃Ge and the higher valence edge in Si₃Ge"}, "standard_errors": {}, "definitions": {"valence_offset_eV": "The film's valence edge less the substrate's.", "conduction_offset_eV": "The film's conduction edge less the substrate's.", "work_of_separation_J_per_m2": "The energy to part the interface into two relaxed slabs, with the film still strained.", "shortest_distance_across_A": "The shortest distance between an atom of the substrate and one of the film.", "interface_dipole_eV": "How far joining raises the film's levels against the substrate's, from where a common vacuum level puts them."}, "search": ["the learned potential PET-MAD, with D3's dispersion, relaxed 32 placings, and has a work of separation of 0.39 J/m² for this one", "Si₃Ge ends, before relaxing and in one cell of its face, in Si, SiGe at 1.4 Å, Si₂ at 2.7 Å (the cut goes through a plane of Si₂, and leaves it partly filled, with Si)", "MoSe₂ ends, before relaxing and in one cell of its face, in Se, Mo at 1.7 Å", "Si₃Ge's indices are on its ordered cell's axes, and its (110) is the (100) face of its parent diamond structure", "the far face of Si₃Ge, away from the interface, is capped with hydrogen, which the count of atoms includes"], "other_endings": [], "bonding": "shortest distance across 2.54 Å (Se–Si, the film's atom first); contacts within 1.17 times their covalent radii and 0.7 Å of both atoms' shortest: Se–Si 2.2 per nm² at 2.54–2.66 Å", "structure": {"cell_A": [[0.0, 5.496, 0.0], [-16.411, 0.0, 0.0], [0.0, 0.0, 64.0]], "symbols": "Si Ge Si Si Si Ge Si Si Si Ge Si Si Si Ge Si Si Si Ge Si Si Si Ge Si Si Si Ge Si Si Si Ge Si Si Si Ge Si Si H H H H Si Ge Si Si Si Ge Si Si Si Ge Si Si Si Ge Si Si Si Ge Si Si Si Ge Si Si Si Ge Si Si Si Ge Si Si Si Ge Si Si H H H H Si Ge Si Si Si Ge Si Si Si Ge Si Si Si Ge Si Si Si Ge Si Si Si Ge Si Si Si Ge Si Si Si Ge Si Si Si Ge Si Si H H H H Se Mo Se Se Mo Se Se Mo Se Se Mo Se Se Mo Se Se Mo Se Se Mo Se Se Mo Se Se Mo Se Se Mo Se Se Mo Se Se Mo Se Se Mo Se Se Mo Se Se Mo Se Se Mo Se Se Mo Se Se Mo Se Se Mo Se Se Mo Se Se Mo Se Se Mo Se Se Mo Se Se Mo Se Se Mo Se Se Mo Se Se Mo Se Se Mo Se Se Mo Se Se Mo Se Se Mo Se Se Mo Se Se Mo Se Se Mo Se Se Mo Se Se Mo Se Se Mo Se Se Mo Se Se Mo Se Se Mo Se", "substrate_atoms": 120, "positions_from_the_learned_potential_A": [[-6.9, 1.4, 7.52], [-11.01, 0.07, 8.88], [-8.16, 2.71, 8.94], [-9.59, 1.4, 10.25], [-6.82, 4.1, 10.25], [-8.21, 5.49, 11.61], [-10.93, 2.76, 11.63], [-6.84, 1.41, 12.98], [-9.57, 4.09, 12.99], [-10.94, 0.0, 14.36], [-8.21, 2.75, 14.36], [-9.57, 1.4, 15.73], [-6.84, 4.09, 15.73], [-8.21, 0.0, 17.09], [-10.94, 2.75, 17.09], [-6.84, 1.4, 18.46], [-9.57, 4.09, 18.46], [-10.94, 0.0, 19.83], [-8.21, 2.75, 19.83], [-9.57, 1.4, 21.2], [-6.84, 4.09, 21.2], [-8.21, 0.0, 22.56], [-10.94, 2.75, 22.56], [-6.84, 1.4, 23.93], [-9.57, 4.09, 23.93], [-10.94, 0.0, 25.3], [-8.21, 2.75, 25.3], [-9.55, 1.4, 26.66], [-6.8, 4.05, 26.64], [-8.15, 5.44, 27.97], [-10.94, 2.8, 27.94], [-6.84, 1.31, 29.41], [-9.55, 4.08, 29.35], [-10.52, 0.37, 30.67], [-8.62, 2.31, 30.63], [-7.26, 3.93, 31.59], [-7.76, 0.55, 6.65], [-6.04, 2.25, 6.64], [-10.17, 4.77, 7.89], [-8.98, 3.56, 8.03], [-1.43, 1.4, 7.52], [-5.54, 0.07, 8.88], [-2.69, 2.71, 8.94], [-4.12, 1.4, 10.25], [-1.34, 4.1, 10.25], [-2.74, 5.49, 11.61], [-5.46, 2.76, 11.63], [-1.37, 1.41, 12.98], [-4.1, 4.09, 12.99], [-5.47, 0.0, 14.36], [-2.74, 2.75, 14.36], [-4.1, 1.4, 15.73], [-1.37, 4.09, 15.73], [-2.74, 0.0, 17.09], [-5.47, 2.75, 17.09], [-1.37, 1.4, 18.46], [-4.1, 4.09, 18.46], [-5.47, 0.0, 19.83], [-2.74, 2.75, 19.83], [-4.1, 1.4, 21.2], [-1.37, 4.09, 21.2], [-2.74, 0.0, 22.56], [-5.47, 2.75, 22.56], [-1.37, 1.4, 23.93], [-4.1, 4.09, 23.93], [-5.47, 0.0, 25.3], [-2.74, 2.75, 25.3], [-4.09, 1.39, 26.69], [-1.36, 4.08, 26.7], [-2.75, 5.47, 28.09], [-5.49, 2.72, 28.05], [-1.38, 1.38, 29.5], [-4.17, 4.06, 29.48], [-5.43, 0.06, 30.99], [-3.08, 2.42, 30.83], [-1.54, 3.97, 31.54], [-2.29, 0.55, 6.65], [-0.57, 2.25, 6.64], [-4.7, 4.77, 7.89], [-3.51, 3.56, 8.03], [-12.37, 1.4, 7.52], [-0.07, 0.07, 8.88], [-13.64, 2.71, 8.94], [-15.06, 1.4, 10.25], [-12.29, 4.1, 10.25], [-13.68, 5.49, 11.61], [-16.4, 2.76, 11.63], [-12.31, 1.41, 12.98], [-15.04, 4.09, 12.99], [0.0, 0.0, 14.36], [-13.68, 2.75, 14.36], [-15.04, 1.4, 15.73], [-12.31, 4.09, 15.73], [-13.68, 0.0, 17.09], [0.0, 2.75, 17.09], [-12.31, 1.4, 18.46], [-15.04, 4.09, 18.46], [0.0, 0.0, 19.83], [-13.68, 2.75, 19.83], [-15.04, 1.4, 21.2], [-12.31, 4.09, 21.2], [-13.68, 0.0, 22.56], [0.0, 2.75, 22.56], [-12.31, 1.4, 23.93], [-15.04, 4.09, 23.93], [0.0, 0.0, 25.3], [-13.68, 2.75, 25.3], [-15.05, 1.42, 26.69], [-12.35, 4.14, 26.65], [-13.68, 0.03, 28.09], [-16.41, 2.74, 28.1], [-12.23, 1.49, 29.37], [-15.05, 4.1, 29.49], [-16.3, 0.09, 30.97], [-13.44, 2.93, 30.77], [-12.31, 4.71, 31.83], [-13.23, 0.55, 6.65], [-11.51, 2.25, 6.64], [-15.64, 4.77, 7.89], [-14.45, 3.56, 8.03], [-1.44, 0.36, 57.36], [-16.22, 1.26, 55.67], [-1.45, 0.36, 54.0], [-16.22, 1.3, 50.71], [-1.45, 0.39, 49.02], [-16.22, 1.3, 47.33], [-1.44, 0.38, 44.02], [-16.22, 1.28, 42.34], [-1.45, 0.38, 40.65], [-16.2, 1.33, 37.37], [-1.43, 0.43, 35.7], [-16.2, 1.35, 34.03], [-4.73, 0.36, 57.36], [-3.09, 1.26, 55.67], [-4.73, 0.36, 54.0], [-3.09, 1.3, 50.71], [-4.73, 0.39, 49.02], [-3.09, 1.3, 47.33], [-4.73, 0.38, 44.02], [-3.09, 1.28, 42.34], [-4.73, 0.38, 40.65], [-3.07, 1.32, 37.37], [-4.71, 0.41, 35.69], [-3.07, 1.31, 34.03], [-3.08, 3.11, 57.36], [-1.45, 4.01, 55.67], [-3.09, 3.11, 54.0], [-1.45, 4.05, 50.71], [-3.09, 3.14, 49.02], [-1.45, 4.05, 47.33], [-3.09, 3.13, 44.02], [-1.45, 4.03, 42.34], [-3.09, 3.13, 40.65], [-1.44, 4.08, 37.39], [-3.07, 3.16, 35.7], [-1.44, 4.07, 34.01], [-8.01, 0.36, 57.36], [-6.37, 1.26, 55.67], [-8.01, 0.36, 54.0], [-6.37, 1.3, 50.71], [-8.01, 0.39, 49.02], [-6.37, 1.3, 47.33], [-8.01, 0.38, 44.02], [-6.37, 1.28, 42.34], [-8.01, 0.38, 40.65], [-6.37, 1.33, 37.35], [-7.98, 0.43, 35.65], [-6.33, 1.35, 34.0], [-6.37, 3.11, 57.36], [-4.73, 4.01, 55.67], [-6.37, 3.11, 54.0], [-4.73, 4.05, 50.71], [-6.37, 3.14, 49.02], [-4.73, 4.05, 47.33], [-6.37, 3.13, 44.02], [-4.73, 4.03, 42.34], [-6.37, 3.13, 40.65], [-4.72, 4.07, 37.37], [-6.34, 3.18, 35.68], [-4.69, 4.07, 34.01], [-11.29, 0.36, 57.36], [-9.65, 1.26, 55.67], [-11.29, 0.36, 54.0], [-9.66, 1.3, 50.71], [-11.3, 0.39, 49.02], [-9.66, 1.3, 47.33], [-11.29, 0.38, 44.02], [-9.65, 1.28, 42.34], [-11.29, 0.38, 40.65], [-9.64, 1.34, 37.32], [-11.29, 0.43, 35.65], [-9.64, 1.32, 33.99], [-9.65, 3.11, 57.36], [-8.01, 4.01, 55.67], [-9.65, 3.11, 54.0], [-8.01, 4.05, 50.71], [-9.66, 3.14, 49.02], [-8.01, 4.05, 47.33], [-9.65, 3.13, 44.02], [-8.01, 4.03, 42.34], [-9.65, 3.13, 40.65], [-8.01, 4.08, 37.35], [-9.63, 3.18, 35.65], [-7.95, 4.1, 33.96], [-14.57, 0.36, 57.36], [-12.93, 1.26, 55.67], [-14.57, 0.36, 54.0], [-12.94, 1.3, 50.71], [-14.58, 0.39, 49.02], [-12.94, 1.3, 47.33], [-14.57, 0.38, 44.02], [-12.93, 1.28, 42.34], [-14.57, 0.38, 40.65], [-12.91, 1.33, 37.35], [-14.56, 0.43, 35.68], [-12.95, 1.34, 33.98], [-12.93, 3.11, 57.36], [-11.29, 4.01, 55.67], [-12.93, 3.11, 54.0], [-11.3, 4.05, 50.71], [-12.94, 3.14, 49.02], [-11.3, 4.05, 47.33], [-12.93, 3.13, 44.02], [-11.29, 4.03, 42.34], [-12.93, 3.13, 40.65], [-11.26, 4.08, 37.34], [-12.94, 3.18, 35.68], [-11.34, 4.07, 33.98], [-16.21, 3.11, 57.36], [-14.57, 4.01, 55.67], [-16.22, 3.11, 54.0], [-14.58, 4.05, 50.71], [-16.22, 3.14, 49.02], [-14.58, 4.05, 47.33], [-16.21, 3.13, 44.02], [-14.57, 4.03, 42.34], [-16.22, 3.13, 40.65], [-14.56, 4.08, 37.38], [-16.21, 3.18, 35.71], [-14.58, 4.09, 34.01]], "relaxed_positions_A": [[-6.9, 1.4, 7.52], [-11.01, 0.07, 8.88], [-8.16, 2.71, 8.94], [-9.59, 1.4, 10.25], [-6.82, 4.1, 10.25], [-8.21, 5.49, 11.61], [-10.93, 2.76, 11.63], [-6.84, 1.41, 12.98], [-9.57, 4.09, 12.99], [-10.94, 0.0, 14.36], [-8.21, 2.75, 14.36], [-9.57, 1.4, 15.73], [-6.84, 4.09, 15.73], [-8.21, 0.0, 17.09], [-10.94, 2.75, 17.09], [-6.84, 1.4, 18.46], [-9.57, 4.09, 18.46], [-10.94, 0.0, 19.83], [-8.21, 2.75, 19.83], [-9.57, 1.4, 21.2], [-6.84, 4.09, 21.2], [-8.21, 0.0, 22.56], [-10.94, 2.75, 22.56], [-6.84, 1.4, 23.93], [-9.57, 4.09, 23.93], [-10.94, 0.0, 25.3], [-8.21, 2.75, 25.3], [-9.58, 1.41, 26.63], [-6.81, 4.07, 26.68], [-8.21, 5.52, 27.95], [-10.92, 2.78, 28.0], [-6.79, 1.27, 29.4], [-9.51, 4.1, 29.33], [-10.59, 0.19, 30.75], [-8.54, 1.18, 31.75], [-7.81, 3.1, 30.59], [-7.76, 0.55, 6.65], [-6.04, 2.25, 6.64], [-10.17, 4.77, 7.89], [-8.98, 3.56, 8.03], [-1.43, 1.4, 7.52], [-5.54, 0.07, 8.88], [-2.69, 2.71, 8.94], [-4.12, 1.4, 10.25], [-1.34, 4.1, 10.25], [-2.74, 5.49, 11.61], [-5.46, 2.76, 11.63], [-1.37, 1.41, 12.98], [-4.1, 4.09, 12.99], [-5.47, 0.0, 14.36], [-2.74, 2.75, 14.36], [-4.1, 1.4, 15.73], [-1.37, 4.09, 15.73], [-2.74, 0.0, 17.09], [-5.47, 2.75, 17.09], [-1.37, 1.4, 18.46], [-4.1, 4.09, 18.46], [-5.47, 0.0, 19.83], [-2.74, 2.75, 19.83], [-4.1, 1.4, 21.2], [-1.37, 4.09, 21.2], [-2.74, 0.0, 22.56], [-5.47, 2.75, 22.56], [-1.37, 1.4, 23.93], [-4.1, 4.09, 23.93], [-5.47, 0.0, 25.3], [-2.74, 2.75, 25.3], [-4.1, 1.39, 26.65], [-1.37, 4.09, 26.71], [-2.78, 5.5, 28.08], [-5.43, 2.69, 28.05], [-1.36, 1.39, 29.47], [-4.17, 4.08, 29.53], [-6.07, -0.53, 30.98], [-3.34, 2.12, 30.91], [-1.83, 3.72, 30.73], [-2.29, 0.55, 6.65], [-0.57, 2.25, 6.64], [-4.7, 4.77, 7.89], [-3.51, 3.56, 8.03], [-12.37, 1.4, 7.52], [-0.07, 0.07, 8.88], [-13.64, 2.71, 8.94], [-15.06, 1.4, 10.25], [-12.29, 4.1, 10.25], [-13.68, 5.49, 11.61], [-16.4, 2.76, 11.63], [-12.31, 1.41, 12.98], [-15.04, 4.09, 12.99], [0.0, 0.0, 14.36], [-13.68, 2.75, 14.36], [-15.04, 1.4, 15.73], [-12.31, 4.09, 15.73], [-13.68, 0.0, 17.09], [0.0, 2.75, 17.09], [-12.31, 1.4, 18.46], [-15.04, 4.09, 18.46], [0.0, 0.0, 19.83], [-13.68, 2.75, 19.83], [-15.04, 1.4, 21.2], [-12.31, 4.09, 21.2], [-13.68, 0.0, 22.56], [0.0, 2.75, 22.56], [-12.31, 1.4, 23.93], [-15.04, 4.09, 23.93], [0.0, 0.0, 25.3], [-13.68, 2.75, 25.3], [-15.04, 1.39, 26.68], [-12.33, 4.12, 26.68], [-13.66, 0.03, 28.11], [-16.38, 2.74, 28.07], [-12.21, 1.43, 29.44], [-15.08, 4.1, 29.5], [-16.54, -0.1, 31.03], [-13.33, 3.06, 30.69], [-12.52, 4.87, 31.94], [-13.23, 0.55, 6.65], [-11.51, 2.25, 6.64], [-15.64, 4.77, 7.89], [-14.45, 3.56, 8.03], [-1.5, 0.53, 57.5], [-16.27, 1.43, 55.81], [-1.5, 0.53, 54.14], [-16.27, 1.47, 50.85], [-1.5, 0.57, 49.16], [-16.27, 1.47, 47.47], [-1.5, 0.55, 44.16], [-16.27, 1.46, 42.48], [-1.5, 0.55, 40.79], [-16.25, 1.46, 37.58], [-1.49, 0.56, 35.92], [-16.29, 1.48, 34.21], [-4.78, 0.53, 57.5], [-3.14, 1.43, 55.81], [-4.78, 0.53, 54.14], [-3.14, 1.47, 50.85], [-4.79, 0.57, 49.16], [-3.14, 1.47, 47.47], [-4.78, 0.55, 44.16], [-3.14, 1.46, 42.48], [-4.78, 0.55, 40.79], [-3.15, 1.46, 37.6], [-4.78, 0.55, 35.89], [-3.13, 1.46, 34.23], [-3.14, 3.28, 57.5], [-1.5, 4.18, 55.81], [-3.14, 3.28, 54.14], [-1.5, 4.22, 50.85], [-3.14, 3.32, 49.16], [-1.5, 4.22, 47.47], [-3.14, 3.3, 44.16], [-1.5, 4.2, 42.48], [-3.14, 3.3, 40.79], [-1.5, 4.21, 37.61], [-3.14, 3.31, 35.92], [-1.51, 4.21, 34.24], [-8.06, 0.53, 57.5], [-6.42, 1.43, 55.81], [-8.06, 0.53, 54.14], [-6.43, 1.47, 50.85], [-8.07, 0.57, 49.16], [-6.43, 1.47, 47.47], [-8.06, 0.55, 44.16], [-6.42, 1.46, 42.48], [-8.06, 0.55, 40.79], [-6.43, 1.47, 37.56], [-8.04, 0.57, 35.85], [-6.39, 1.47, 34.18], [-6.42, 3.28, 57.5], [-4.78, 4.18, 55.81], [-6.42, 3.28, 54.14], [-4.79, 4.22, 50.85], [-6.43, 3.32, 49.16], [-4.79, 4.22, 47.47], [-6.42, 3.3, 44.16], [-4.78, 4.2, 42.48], [-6.42, 3.3, 40.79], [-4.8, 4.21, 37.58], [-6.42, 3.32, 35.87], [-4.75, 4.21, 34.2], [-11.34, 0.53, 57.5], [-9.7, 1.43, 55.81], [-11.35, 0.53, 54.14], [-9.71, 1.47, 50.85], [-11.35, 0.57, 49.16], [-9.71, 1.47, 47.47], [-11.35, 0.55, 44.16], [-9.7, 1.46, 42.48], [-11.35, 0.55, 40.79], [-9.71, 1.48, 37.5], [-11.36, 0.58, 35.8], [-9.66, 1.48, 34.14], [-9.7, 3.28, 57.5], [-8.06, 4.18, 55.81], [-9.71, 3.28, 54.14], [-8.07, 4.22, 50.85], [-9.71, 3.32, 49.16], [-8.07, 4.22, 47.47], [-9.7, 3.3, 44.16], [-8.06, 4.2, 42.48], [-9.7, 3.3, 40.79], [-8.07, 4.22, 37.54], [-9.68, 3.33, 35.83], [-8.03, 4.23, 34.15], [-14.63, 0.53, 57.5], [-12.99, 1.43, 55.81], [-14.63, 0.53, 54.14], [-12.99, 1.47, 50.85], [-14.63, 0.57, 49.16], [-12.99, 1.47, 47.47], [-14.63, 0.55, 44.16], [-12.99, 1.46, 42.48], [-14.63, 0.55, 40.79], [-12.97, 1.47, 37.53], [-14.62, 0.57, 35.86], [-13.02, 1.49, 34.14], [-12.98, 3.28, 57.5], [-11.35, 4.18, 55.81], [-12.99, 3.28, 54.14], [-11.35, 4.22, 50.85], [-12.99, 3.32, 49.16], [-11.35, 4.22, 47.47], [-12.99, 3.3, 44.16], [-11.35, 4.2, 42.48], [-12.99, 3.3, 40.79], [-11.34, 4.24, 37.5], [-13.01, 3.32, 35.86], [-11.4, 4.21, 34.13], [-16.27, 3.28, 57.5], [-14.63, 4.18, 55.81], [-16.27, 3.28, 54.14], [-14.63, 4.22, 50.85], [-16.27, 3.32, 49.16], [-14.63, 4.22, 47.47], [-16.27, 3.3, 44.16], [-14.63, 4.2, 42.48], [-16.27, 3.3, 40.79], [-14.61, 4.23, 37.57], [-16.28, 3.32, 35.92], [-14.67, 4.21, 34.18]], "largest_force_eV_per_A": 0.046}, "notes_on_the_results": {"warnings": ["Si₃Ge's bare levels, and so the dipole, are those of its partly filled plane, and may be far from a real surface's. So may the line-up, where the crystals hardly bond.", "The joined cell has next to no gap in r²SCAN, so the offsets depend on how the states there are filled.", "The joined cell has rearranged, moving an atom of Si in Si₃Ge by 2.1 Å, and another search could end elsewhere.", "Alone, the slab of Si₃Ge has rearranged, moving an atom of Si by 1.4 Å. Its bare levels are that slab's, and the work is measured against it."]}, "run_times": ["structure search with the learned potential PET-MAD and D3 (240 atoms): 293 s on 16 vCPUs (Intel Xeon).", "r²SCAN+rVV10 potentials and edges of a bulk crystal in our DFT code, 2 runs (4 to 6 atoms): 4 to 5 s each on 16 vCPUs (AMD EPYC).", "HSE06 band edges of a bulk crystal in our DFT code, 2 runs (4 to 6 atoms): 7 to 9 s each on 16 vCPUs (AMD EPYC).", "r²SCAN+rVV10 relaxation of a slab in our DFT code, 4 runs (120 to 240 atoms): 247 to 4,159 s each on 16 vCPUs (Intel Xeon).", "r²SCAN+rVV10 single point of a slab in our DFT code, 3 runs (120 to 240 atoms): 87 to 423 s each on 16 vCPUs (Intel Xeon)."]}